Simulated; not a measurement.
{"series": "Single impacts of Ar at 50 eV on a rearranged form of amorphous Si₃N₄ with F and NH, aimed at point 2 of an evenly scattered sequence", "what_changes": "the angle from the normal", "about": "These values are gathered from the members' own records, and the series may have further members that aren't given here. A pair of members is compared in the methods that have both. The methods disagree on it if two put it in opposite orders, each by more than any stated margin, and it's otherwise too close to tell if one is within that margin. Signs are counted likewise. A percentage is null where the mean size is within the margin. Agreement between methods doesn't show that they're right.", "quantities": [{"quantity": "the share of its energy that the projectile takes away, in %", "methods_and_checks": ["Each value is from one trajectory of a neutral atom into a slab at rest, by Born–Oppenheimer dynamics in VASP in the functional that is named. It hasn't been checked against measurements. The periodic cells are small, which can change what leaves and the damage. Such cells were tested against much larger ones with Ar, on a learned potential. Where either cell lost an atom off its top, both lost as many in about 70%. The counts of broken bonds differed by 28% of their mean. Bonds are judged by distance."], "members": [{"member": "0°", "note": "In r²SCAN: The Ar hasn't left by the end, when it's 4.0 Å beneath the host's top, with 0.3 eV of kinetic energy. Nothing leaves within 319 fs. The impact reaches the slab's back, so the slab wasn't relaxed. Its own record lists a doubt."}, {"member": "30°", "note": "In r²SCAN: The Ar hasn't left by the end, when it's 1.9 Å beneath the host's top, with 0.2 eV of kinetic energy. Nothing leaves within 539 fs. The impact reaches the slab's back, so the slab wasn't relaxed. Its own record lists a doubt.", "r²SCAN": 0.0, "PBEsol": 4.3, "RPBE": 4.7}, {"member": "55°", "note": "In r²SCAN: The Ar is reflected, and keeps 8.94 eV (17.9% of its energy). Knocked off the top: NH. Once relaxed, the slab's remaining atoms are within 0.2 Å of their places, and no bond between them is broken or new.", "r²SCAN": 17.9}, {"member": "75°", "note": "In r²SCAN: The Ar is reflected, and keeps 27.97 eV (55.9% of its energy). Nothing else leaves within 289 fs. Once relaxed, atoms of the slab that have moved by over 1 Å: 1 Si and 2 F (the deepest began 1.0 Å beneath the host's top). The furthest move is 6.14 Å. Bonds between its remaining atoms that are broken: 1 Si–F. New ones: 1 Si–N and 1 Si–F (1.70 to 1.86 Å). Its own record lists a doubt.", "r²SCAN": 55.9}]}, {"quantity": "the projectile's greatest depth beneath the host's highest atom, in Å", "methods_and_checks": ["Each value is from one trajectory of a neutral atom into a slab at rest, by Born–Oppenheimer dynamics in VASP in the functional that is named. It hasn't been checked against measurements."], "members": [{"member": "0°", "note": "Its own record lists a doubt.", "r²SCAN": 4.64}, {"member": "30°", "note": "Its own record lists a doubt.", "r²SCAN": 2.26, "PBEsol": 3.64, "RPBE": 3.16}, {"member": "55°", "r²SCAN": 1.03}, {"member": "75°", "note": "Its own record lists a doubt.", "r²SCAN": -1.48}]}, {"quantity": "the greatest kinetic energy of any of the slab's atoms, in eV", "methods_and_checks": ["Each value is from one trajectory of a neutral atom into a slab at rest, by Born–Oppenheimer dynamics in VASP in the functional that is named. It hasn't been checked against measurements."], "members": [{"member": "0°", "note": "Its own record lists a doubt.", "r²SCAN": 8.54}, {"member": "30°", "note": "Its own record lists a doubt.", "r²SCAN": 13.44, "PBEsol": 13.62, "RPBE": 13.91}, {"member": "55°", "r²SCAN": 11.81}, {"member": "75°", "note": "Its own record lists a doubt.", "r²SCAN": 9.94}]}, {"quantity": "the potential energy at the step with the greatest force on the projectile, in eV", "methods_and_checks": ["Single points in VASP on structures from one r²SCAN trajectory for each member, counted from the slab at rest and the projectile far away. All the methods share those structures, and what an impact leaves is partly chance, so their agreement doesn't make a jump between members a trend. No such energy has been checked against a measurement."], "members": [{"member": "0°", "note": "Its own record lists a doubt.", "r²SCAN": 11.43, "r²SCAN+rVV10": 11.25, "PBEsol": 10.63, "RPBE": 11.78}, {"member": "30°", "note": "Its own record lists a doubt.", "r²SCAN": 21.95, "r²SCAN+rVV10": 21.72, "PBEsol": 20.64, "RPBE": 22.41}, {"member": "55°", "r²SCAN": 14.06, "r²SCAN+rVV10": 13.89, "PBEsol": 13.2, "RPBE": 14.44}, {"member": "75°", "note": "Its own record lists a doubt.", "r²SCAN": 13.02, "r²SCAN+rVV10": 12.88, "PBEsol": 12.34, "RPBE": 13.22}], "agreement": {"margin": 0.2, "all methods": {"on_each_member's_sign": {"agree": 4, "disagree": 0}, "on_each_pair's_order": {"agree": 6, "disagree": 0}}, "r²SCAN+rVV10 against r²SCAN": {"on_each_member's_sign": {"agree": 4, "disagree": 0}, "on_each_pair's_order": {"agree": 6, "disagree": 0}, "mean_difference": -0.18, "mean_absolute_difference_as_percent_of_the_mean_size": 1.2, "mean_absolute_difference_in_changes_between_members_as_percent_of_their_mean_size": 0.9}, "PBEsol against r²SCAN": {"on_each_member's_sign": {"agree": 4, "disagree": 0}, "on_each_pair's_order": {"agree": 6, "disagree": 0}, "mean_difference": -0.912, "mean_absolute_difference_as_percent_of_the_mean_size": 6.0, "mean_absolute_difference_in_changes_between_members_as_percent_of_their_mean_size": 6.0}, "RPBE against r²SCAN": {"on_each_member's_sign": {"agree": 4, "disagree": 0}, "on_each_pair's_order": {"agree": 6, "disagree": 0}, "mean_difference": 0.348, "mean_absolute_difference_as_percent_of_the_mean_size": 2.3, "mean_absolute_difference_in_changes_between_members_as_percent_of_their_mean_size": 2.5}}}, {"quantity": "the lasting energy of the relaxed slab and of all that left it, in eV", "methods_and_checks": ["Single points in VASP on structures from one r²SCAN trajectory for each member, counted from the slab at rest and the projectile far away. All the methods share those structures, and what an impact leaves is partly chance, so their agreement doesn't make a jump between members a trend. No such energy has been checked against a measurement. The periodic cells are small, which can change what leaves and the damage. Such cells were tested against much larger ones with Ar, on a learned potential. Where either cell lost an atom off its top, both lost as many in about 70%. The counts of broken bonds differed by 28% of their mean. Bonds are judged by distance."], "members": [{"member": "0°", "note": "The impact reaches the slab's back, so the slab wasn't relaxed. Its own record lists a doubt."}, {"member": "30°", "note": "The impact reaches the slab's back, so the slab wasn't relaxed. Its own record lists a doubt."}, {"member": "55°", "r²SCAN": 6.52, "r²SCAN+rVV10": 6.61, "PBEsol": 6.86, "RPBE": 5.95}, {"member": "75°", "note": "Its own record lists a doubt.", "r²SCAN": 2.88, "r²SCAN+rVV10": 2.81, "PBEsol": 2.56, "RPBE": 3.02}], "agreement": {"margin": 0.3, "all methods": {"on_each_member's_sign": {"agree": 2, "disagree": 0}, "on_each_pair's_order": {"agree": 1, "disagree": 0}}, "r²SCAN+rVV10 against r²SCAN": {"on_each_member's_sign": {"agree": 2, "disagree": 0}, "on_each_pair's_order": {"agree": 1, "disagree": 0}, "mean_difference": 0.01, "mean_absolute_difference_as_percent_of_the_mean_size": 1.7, "mean_absolute_difference_in_changes_between_members_as_percent_of_their_mean_size": 4.4}, "PBEsol against r²SCAN": {"on_each_member's_sign": {"agree": 2, "disagree": 0}, "on_each_pair's_order": {"agree": 1, "disagree": 0}, "mean_difference": 0.01, "mean_absolute_difference_as_percent_of_the_mean_size": 7.0, "mean_absolute_difference_in_changes_between_members_as_percent_of_their_mean_size": 18.1}, "RPBE against r²SCAN": {"on_each_member's_sign": {"agree": 2, "disagree": 0}, "on_each_pair's_order": {"agree": 1, "disagree": 0}, "mean_difference": -0.215, "mean_absolute_difference_as_percent_of_the_mean_size": 7.6, "mean_absolute_difference_in_changes_between_members_as_percent_of_their_mean_size": 19.5}}}]}